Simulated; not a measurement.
{"property": "segregation of a dopant, solute or vacancy to a planar fault", "host": "SiC", "host_structure": "6H", "fault": "single Shockley stacking fault (4,2) on (0 0 0 1)", "guest": "O on a site of C, neutral", "series": ["Guests on sites of C at the single Shockley stacking fault (4,2) on (0 0 0 1) in 6H-SiC"], "definition": "A segregation energy is that of the cell with the guest at a site, less that with it at the reference, 13.5 Å from the fault's middle. A negative one means that the fault binds the guest. The fault's numbers are Zhdanov's, counted towards the Si face. The record is for this charge alone, which needn't be the stable one. The perfect crystal has three unlike sites, of which two were tried far from the fault, and the reference is the lower, which is cubic. Far from the fault the hexagonal one lies 0.127 eV higher in r²SCAN, and that much of such a site's energy isn't the fault's doing.", "method": "r²SCAN, with plane waves and PAW, in a fixed periodic cell of 288 sites, in which the faults lie 30 Å apart and the guest 10.7 Å from its images. The learned potential PET-MAD, which knows no charge, relaxed 24 starts, with the guest or its neighbours pushed off each site. r²SCAN relaxed every atom, from each ideal site, and from six pushes of the guest or a neighbour, shaken and without symmetry. The plane waves faded out smoothly about a cutoff of 540 eV, with Gaussian smearing of 0.01 eV, and energies are taken to zero width. The k-mesh was 2×2×1, shifted off Γ. The DFT code's search for lower electronic states ran on each final structure, and included magnetic ones. HSE06 and PBEsol repeated the main sites as single points on r²SCAN's structures, at 510 and 510 eV. The structures were scaled by 1.000 for PBEsol, which brings the pure host to that functional's own volume. There is no spin–orbit coupling, and no vibration or temperature. Neighbours are listed out to 2.30 Å, or to 1.22 times the nearest one's distance if that is more.", "known_errors": "No segregation energy has been checked against a measurement. Wider or longer cells moved ten guests' energies by 0.003 eV (3%) on average, and at most by 0.019. A search with about three times the starts, and harder shakes, changed one of 32 cases drawn at random by over 0.01 eV: an interstitial H, by 0.08. None of those guests had a lone pair.", "doubts": ["Some of these results are doubtful; see the notes after them."], "agreement": "The methods disagree on the sign. They span 0.336, or 282% of their mean size.", "lowest_site_near_the_fault": {"height_ang": -4.09}, "sites": [{"height_ang": 0.94, "r2SCAN": {"without_the_guest": {"stacking": "cubic", "neighbours_ang": "4 Si at 1.886", "bader_charge_e": -2.89}, "neighbours_ang": "3 Si at 1.877", "move_off_the_site_ang": 0.28, "bader_charge_e": -1.73, "gap_on_a_mesh_that_misses_the_band_edges_eV": 0.44}}, {"height_ang": -1.58, "r2SCAN": {"without_the_guest": {"stacking": "cubic", "neighbours_ang": "4 Si at 1.886", "bader_charge_e": -2.89}, "neighbours_ang": "3 Si at 1.870", "move_off_the_site_ang": 0.29, "bader_charge_e": -1.72, "gap_on_a_mesh_that_misses_the_band_edges_eV": 0.51}}, {"height_ang": 3.46, "r2SCAN": {"without_the_guest": {"stacking": "hexagonal", "neighbours_ang": "3 Si at 1.884, 1 Si at 1.894", "bader_charge_e": -2.89}, "neighbours_ang": "3 Si at 1.853", "move_off_the_site_ang": 0.3, "bader_charge_e": -1.72, "gap_on_a_mesh_that_misses_the_band_edges_eV": 0.5}}, {"height_ang": -4.09, "r2SCAN": {"without_the_guest": {"stacking": "cubic", "neighbours_ang": "4 Si at 1.886", "bader_charge_e": -2.89}, "neighbours_ang": "1 Si at 1.848, 2 Si at 1.875", "move_off_the_site_ang": 0.29, "bader_charge_e": -1.72, "gap_on_a_mesh_that_misses_the_band_edges_eV": 0.54}}, {"height_ang": 13.53, "role": "the reference", "stands_at_eV": 0.0, "r2SCAN": {"without_the_guest": {"stacking": "cubic", "neighbours_ang": "4 Si at 1.886", "bader_charge_e": -2.89}, "neighbours_ang": "2 Si at 1.675", "move_off_the_site_ang": 0.7, "bader_charge_e": -1.7, "gap_on_a_mesh_that_misses_the_band_edges_eV": 1.41}}, {"height_ang": -14.16, "r2SCAN": {"without_the_guest": {"stacking": "hexagonal", "neighbours_ang": "3 Si at 1.884, 1 Si at 1.894", "bader_charge_e": -2.89}, "neighbours_ang": "1 Si at 1.827, 2 Si at 1.869", "move_off_the_site_ang": 0.33, "bader_charge_e": -1.72, "gap_on_a_mesh_that_misses_the_band_edges_eV": 0.48}}], "relaxation_volume_at_the_reference_from_the_cell's_pressure_r2SCAN_ang3": 2.7, "clean_fault_r2SCAN": {"energy_mJ_per_m2": 2.3, "expansion_along_the_normal_ang": 0.0, "volume_for_each_site_ang3": 10.33}, "perfect_crystal_r2SCAN": {"space_group": "P6_3mc (186)", "unstrained_cell_to_which_the_indices_refer": {"a_ang": 3.079, "b_ang": 3.079, "c_ang": 15.107, "alpha": 90.0, "beta": 90.0, "gamma": 120.0}, "bulk_modulus_at_fixed_shape_and_sites_GPa": 227, "unstrained_gap_eV": 2.4}, "structures_r2SCAN": {"about": "The atoms are those nearest the guest, in Å from it, with z along the fault's normal.", "cell_ang": [[9.236, -5.332, 0.0], [0.0, 10.664, 0.0], [-1.539, -0.889, 30.214]], "at_a_height_of_0.94_ang": ["O 0.000 0.000 0.000", "Si 1.584 0.915 0.406", "Si -0.001 -1.833 0.405", "Si -1.588 0.916 0.405", "Si -0.002 -0.001 -2.620", "C 1.537 0.887 2.267", "C -0.001 -1.777 2.267", "C -1.539 0.887 2.267", "Si -0.001 -0.001 2.900", "C 1.522 2.640 -0.275", "C 3.047 -0.002 -0.275", "C -1.528 -2.640 -0.276", "C 1.525 -2.641 -0.276", "C -3.050 -0.003 -0.276", "C -1.524 2.641 -0.276", "C 1.578 -0.913 -2.816", "C -0.001 1.823 -2.816", "C -1.582 -0.913 -2.816"], "at_the_reference": ["O 0.000 0.000 0.000", "Si -0.001 0.430 -1.617", "Si -0.001 -1.369 0.969", "Si 1.395 1.583 1.146", "Si -1.398 1.584 1.146", "C 1.569 -2.155 0.396", "C -1.571 -2.154 0.397", "C 1.566 -0.370 -2.165", "C -1.568 -0.370 -2.165", "Si 1.554 -2.137 -1.497", "Si -1.556 -2.137 -1.497", "C 2.961 0.594 0.429", "C -2.963 0.594 0.429", "C -0.001 2.271 -2.048", "C -0.001 -1.169 2.863", "Si 3.051 0.558 -1.468", "Si -3.053 0.558 -1.467", "Si 3.056 -1.196 1.046", "Si -3.059 -1.196 1.046"]}, "notes_on_the_results": {"doubts": ["The lowest form found isn't the same at every site, so a lower one may have been missed at some.", "The guest or a neighbour lies off its site at the reference, and some sites have another form or direction, which feels its images differently. In five such cases, the DFT code's r²SCAN energies in a cell with twice the sites differed by 0.01 to 0.04 eV (2 to 28%) at the main site, and by up to 0.09 eV at others."]}, "run_times": ["r²SCAN relaxation of the perfect crystal, in the DFT code (12 atoms): 18 s on 8 vCPUs (AMD EPYC).", "r²SCAN relaxation of a fault, with single points of it and of the perfect crystal, in the DFT code (24 atoms): 81 s on 16 vCPUs (Intel Xeon 6975P-C).", "a search of a guest's sites and forms on the learned potential PET-MAD (288 atoms): 170 s on 16 vCPUs (Intel Xeon).", "r²SCAN runs of the wide cell without a guest, in the DFT code, 2 runs (288 atoms): 16 to 174 s each on 16 vCPUs (AMD EPYC, AMD EPYC 9755).", "r²SCAN relaxation and single point of a guest at one site, in the DFT code, 42 runs (288 atoms): 341 to 1,220 s each on 16 vCPUs (AMD EPYC, Intel Xeon).", "HSE06 single points on r²SCAN's structures, in the DFT code (288 atoms): 75 s on one H100.", "PBEsol search for the perfect crystal's volume, in the DFT code (12 atoms): 4 s on 8 vCPUs (AMD EPYC).", "PBEsol single points on r²SCAN's structures, in the DFT code, 4 runs (288 atoms): 167 to 643 s each on 16 vCPUs (AMD EPYC, Intel Xeon 6975P-C, Intel Xeon Platinum 8488C)."]}